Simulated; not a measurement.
{"reaction": "W(CO)5 + HI → WHI(CO)5", "what": "Oxidative addition in the gas: the metal inserts into the I–H bond of HI.", "about": "One reaction of two uncharged molecules in the gas. The first is a precursor for atomic layer or chemical vapour deposition, a fragment of one or the product of its earlier exchanges, and the other a co-reactant, etchant, by-product or radical that it may meet. Such reactions run where doses overlap, and are only analogues of those on a surface. The reaction was listed by rule, so the same pair may react faster in another way, and its molecules may never have been made. Each is taken as a monomer, though some, such as BH3 and many of Al's, dimerise. Formulas show which atoms are joined, and no multiple bonds.", "method": {"program": "PySCF 2.15.1, in Gaussian basis sets with density fitting. Elements beyond Kr have scalar-relativistic core potentials, and lighter ones no relativity.", "search": "The learned potential OrbMol-v2 searched each molecule's shapes, conformers and spins. It sought the path from random guesses with the bonds half made, and by drawing the free molecules together, and followed each saddle down on both sides. Isomers of one complex are taken to interconvert freely.", "structures": "The lowest few forms of each molecule and the lowest path's saddles were relaxed in ωB97X-D3(BJ), in def2-TZVP with def2-SVP on C and H. So were that path's intermediates, and the reactants' complex and the deepest one where the potential binds them by over 34 kJ/mol, in one whole spin. That functional also gave the harmonic vibrations (by finite differences), the dipoles, the Mayer bond orders and the Hirshfeld charges, whose free atoms are spherical, spin-restricted Hartree–Fock ones. A structure that is marked as repeated is ωB97X-V's instead, as are its vibrations.", "energies": "Single points on those structures in def2-TZVPD, with no counterpoise correction. ωB97M-V is the main method, and each molecule has the spin that is lowest in it. Open shells are unrestricted, and so is a singlet saddle, pair's complex or molecule with a partly filled d shell, where ωB97X-D3(BJ) finds that lower. Those states were tested for stability only in that functional, from which the others start. The d⁰ molecules of Cr, Ru and Os were tested too, unless a doubt says otherwise, but are taken as open shells only where all four functionals prefer that by 8 kJ/mol or more, since exact exchange favours it. Other singlet molecules are restricted and untested. r²SCAN has no exact exchange, and usually puts barriers too low. Spin–orbit coupling is left out, but for the levels of free O, OH and halogen atoms, which are from separate first-order PBE0 runs in our DFT code.", "CCSD(T)": "On restricted Hartree–Fock orbitals with a frozen core, in def2-TZVPP, plus MP2's change on going to def2-QZVPP. It isn't extrapolated to a complete basis. Transition metals' outer s and p shells, and the d shells of Ga to Br and In to I, are correlated in these valence bases with no counterpoise correction, which overbinds their saddles and complexes (by up to 26 kJ/mol, or 39%, in a few tests in MP2).", "thermal_terms": "Ideal gases at 1 bar, of rigid rotors with unscaled harmonic vibrations, each in one conformer. The entropy of modes under about 100 cm⁻¹ is damped by Grimme's formula. All the methods share these terms.", "rates": "Transition-state theory from the free reactants over each saddle, with Eckart's tunnelling. That is in series with their meeting, as hard spheres 5 Å across, and with the products' parting, by detailed balance with such a meeting (or for a single product, with its falling apart at kT/h). They're forward rates, in the limit of high pressure, with any complex in a steady state. An error of 10 kJ/mol changes one eightfold at 300 °C. The shared entropies' error can be tenfold too, and isn't in the spread."}, "known_errors": ["Against measurements on small molecules, ωB97M-V missed three of our five marks. Its reaction enthalpies are off by 7 kJ/mol on average (8%) in 27 cases with no transition metal, which passed, and by 20 (24%) in 14 with one, which missed. Its 16 rates of abstraction are off threefold on average, which passed. Its 12 other rates are off twentyfold, and their changes between like cases by 106%, which missed. The worst are its only two of transition metals: Ti(NMe2)4 with NH3 is ten million times too slow, for no known reason, and Fe(CO)4 with H2, which changes spin, 20,000 times too fast. Its 20 activation energies are off by 7 kJ/mol (42%), which missed. In that order CCSD(T), which lacks that Ti case, is off by 6%, 16%, elevenfold, eightfold and 21%. Four more cases have no calculated rate. Nearly all the rates are of silanes and germanes, and none is of Mo, W, Ru, Rh or Ir, nor of an exchange between centres, a silylation, an addition to an oxo or a transfer of O.", "In 47 random cases with a rate, most of them small, a separate search from other random starts gave one over ten times higher in 1 (2%), by 300,000 times, and over ten times lower in 2.", "DFT refines only the potential's lowest saddle for a stage, unless that fails. "], "molecules": {"W(CO)5": {"spin": "singlet", "charges_e": ["W +0.13"], "dipole_D": 3.02, "symmetry_number": 4}, "HI": {"spin": "singlet", "reacting_bonds": ["I–H 1.61 Å, order 0.99"], "charges_e": ["I -0.06"], "dipole_D": 0.51, "symmetry_number": 1}, "WHI(CO)5": {"spin": "singlet", "reacting_bonds": ["W–I 2.77 Å, order 0.83", "W–H 1.72 Å, order 0.68"], "charges_e": ["W +0.05"], "dipole_D": 2.46, "symmetry_number": 1}}, "the_parted_bond_in_the_product": "I–H 4.28 Å, order 0.04", "reaction_enthalpy_at_298_K_kJ_mol": {"ωB97M-V": -149.6, "PW6B95-D3(BJ)": -124.2, "PBE0-D3(BJ)": -126.3, "r²SCAN-D4": -112.6, "CCSD(T)": -145.5, "range": "37.0 kJ/mol, 28% of their mean size", "signs": "agree"}, "of_which_zero_point_kJ_mol": 7.7, "reaction_entropy_at_298_K_J_mol_K": -140.3, "ωB97M-V_reaction_free_energy_at_1_bar_kJ_mol": {"100 °C": -96.8, "200 °C": -82.3, "300 °C": -67.8, "400 °C": -53.4}, "paths": [{"whole_spin": "singlet", "tries": 64, "path": "The lowest found. A lower one may exist.", "stages": [{"repeated": "So it was repeated in ωB97X-V, which gave any structure and vibrations here.", "no_barrier": "On the potential the free reactants can fall together into the product with no barrier. ωB97X-V single points at 21 places on that approach, from +2 to -114 kJ/mol over those molecules in their lowest spins (with the zero of the first run), show none over 4 kJ/mol, though one between two of them wouldn't show, and that functional and basis tend to bind more than ωB97M-V does."}], "lowest_complexes_found": [{"what": "the reactants' complex", "enthalpy_over_the_free_reactants_at_298_K_kJ_mol": {"ωB97M-V": -79.8, "PW6B95-D3(BJ)": -80.2, "PBE0-D3(BJ)": -83.5, "r²SCAN-D4": -74.3, "range": "9.2 kJ/mol, 12% of their mean size", "signs": "agree"}, "entropy_at_298_K_J_mol_K": -119.2, "parting": ["I–H 1.62 Å, order 0.95"], "forming": ["W–I 2.80 Å, order 0.48", "W–H 3.56 Å, order 0.00"], "charge_on_the_first_reactants_atoms_e": -0.24}]}], "rates": {"no_saddle": "The methods enter only by the reaction's free energy, so their agreement says nothing of the rate's error.", "°C": [100, 200, 300, 400], "log10_rate_constant_cm3_per_molecule_and_s": {"hard spheres": [-9.6, -9.6, -9.5, -9.5]}, "ωB97M-V_log10_chance_per_collision": [0.0, 0.0, 0.0, 0.0], "ωB97M-V_limited_at_300_°C_by": "the reactants' meeting, so this is only a ceiling, and the need to line up can make the real rate far lower"}, "doubts": ["A single product has to lose its energy in collisions, so at a reactor's low pressure the rate can be far lower, or the product may fall apart in another way.", "Some of these results are doubtful; see the notes after them."], "notes_on_the_results": {"doubts": ["The product's values are for its lowest isomer, whose new ligands are 144° apart. The path may end in a higher isomer that has them side by side, and no way between the two was sought."]}, "run_times": ["search over shapes, conformers and spins, with the learned potential OrbMol-v2, 3 runs (2 to 13 atoms): 7 to 96 s each on 4 vCPUs (AMD EPYC, Intel Xeon).", "ωB97X-D3(BJ) relaxations and vibrations, and single points in four functionals, in PySCF (11 atoms): 1,196 s on 8 vCPUs (AMD EPYC).", "ωB97X-D3(BJ) relaxations and vibrations, and single points in four functionals, in PySCF (2 atoms): 11 s on 4 vCPUs (AMD EPYC).", "ωB97X-D3(BJ) relaxations and vibrations, and single points in four functionals, in PySCF (13 atoms): 2,448 s on 16 vCPUs (AMD EPYC).", "search for a reaction's path, with the learned potential OrbMol-v2 (13 atoms): 121 s on 16 vCPUs (Intel Xeon).", "ωB97X-D3(BJ) single points along a path, and a saddle search from its top, in PySCF (13 atoms): 4,131 s on 16 vCPUs (AMD EPYC).", "ωB97X-V single points along a path, in PySCF (13 atoms): 1,123 s on 32 vCPUs (AMD EPYC).", "ωB97X-D3(BJ) relaxation of a complex, its vibrations, and single points in four functionals, in PySCF (13 atoms): 1,788 s on 16 vCPUs (Intel Xeon).", "CCSD(T) in a triple-zeta basis, and MP2 in that and a quadruple-zeta one, in PySCF, 2 runs (11 to 13 atoms): 2,952 to 10,572 s each on 32 vCPUs (AMD EPYC).", "CCSD(T) in a triple-zeta basis, and MP2 in that and a quadruple-zeta one, in PySCF (2 atoms): 5 s on 4 vCPUs (AMD EPYC)."]}